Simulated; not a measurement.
{"formula": "RbCaCuH4", "space_group": "P2_1/m", "property": "effective masses", "method": {"name": "r²SCAN without spin–orbit coupling or phonons, as the bare bands' conductivity masses, averaged over each edge's carriers at 300 K", "program": "The DFT code and BoltzTraP2 26.3.1", "known_error": "In our tests against HSE06 with spin–orbit coupling, r²SCAN's mean masses were 8% off for the electrons of 12 semiconductors and 13% off for the holes of nine, which were mostly too light."}, "notes": ["A carrier's mass is the harmonic mean over directions.", "The distance to the next band is the least at one k-point, among the states within 0.1 eV of the edge.", "Coordinates of k are in the reciprocal axes of the conventional cell.", "The remaining notes are on the crystal's structure and ground state.", "The gap in r²SCAN is typically 20 to 30% too narrow, by our tests."], "values": {"electron_mass_mₑ": 0.67, "electron_masses_by_direction_mₑ": {"at 8° from the normal to the ab plane": 0.61, "along b": 0.66, "at 8° from a": 0.74}, "electron_density_of_states_mass_mₑ": 1.6, "effective_density_of_conduction_states_at_300_K_per_cm3": 5.3e+19, "conduction_bottom_at": "near k = (0.33, 0.34, −0.02)", "distance_to_the_next_conduction_band_eV": 0.21, "hole_mass_mₑ": 2.6, "hole_masses_by_direction_mₑ": {"normal to the ab plane": 1.7, "along b": 3.0, "along a": 4.5}, "hole_density_of_states_mass_mₑ": 4.6, "effective_density_of_valence_states_at_300_K_per_cm3": 2.5e+20, "valence_top_at": "near k = (0.5, 0.13, 0)", "distance_to_the_next_valence_band_eV": 0.13}, "structure": {"cell": {"a": 5.227, "b": 5.381, "c": 7.696, "beta": 99.03}, "sites": [["Rb", "2e", 0.245, 0.25, 0.4032], ["Ca", "2e", 0.7172, 0.25, 0.9807], ["Cu", "2e", 0.1906, 0.25, 0.8222], ["H", "2e", 0.1881, 0.25, 0.0323], ["H", "2e", 0.9008, 0.25, 0.7156], ["H", "4f", 0.3681, 0.0136, 0.7874]], "relaxed_in": "r²SCAN", "starting_structure": "a guess, made by putting other elements into another crystal's structure, and relaxing or resizing it with learned potentials"}, "ground_state": {"method": "r²SCAN", "program": "dft", "energy_above_hull_meV_per_atom": 0, "magnetic_order": "none"}, "run_times": {"this_property": ["r²SCAN single point with band energies, 5 runs (14 atoms, 48 k-points): from 8 s (bands at 78 k-points) to 10 s (bands at 320 k-points) on 16 vCPUs (AMD EPYC), summing to 43 s.", "r²SCAN single point with band energies (14 atoms, 48 k-points, bands at 2 k-points): 7 s on 4 vCPUs (AMD EPYC).", "BoltzTraP2, band interpolation and Boltzmann transport (14 atoms, 6 bands, 558 irreducible k-points): 7 s on 4 vCPUs (Intel Xeon).", "Together these used 12 vCPU-minutes."]}}